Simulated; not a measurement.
{"formula": "SrAl2B28", "space_group": "P1", "property": "effective masses", "method": {"name": "r²SCAN without spin–orbit coupling or phonons, as the bare bands' conductivity masses, averaged over each edge's carriers at 300 K", "program": "The DFT code and BoltzTraP2 26.3.1", "known_error": "In our tests against HSE06 with spin–orbit coupling, r²SCAN's mean masses were 8% off for the electrons of 12 semiconductors and 13% off for the holes of nine, which were mostly too light."}, "notes": ["A carrier's mass is the harmonic mean over directions.", "The distance to the next band is the least at one k-point, among the states within 0.1 eV of the edge.", "The calculated cell is nearly 2 copies of a smaller one. That folds the bands, so the next band can be the same one, brought from another wavevector."], "values": {"electron_mass_mₑ": 1.0, "electron_masses_by_direction_mₑ": {"at 22° from [1−10]": 0.6, "at 17° from [110]": 1.0, "at 18° from [011]": 3.8}, "electron_density_of_states_mass_mₑ": 1.2, "effective_density_of_conduction_states_at_300_K_per_cm3": 3.4e+19, "distance_to_the_next_conduction_band_eV": 0.81, "hole_mass_mₑ": 1.3, "hole_masses_by_direction_mₑ": {"at 19° from [1−10]": 0.7, "at 19° from the normal to the ab plane": 1.3, "at 6° from [110]": 4.7}, "hole_density_of_states_mass_mₑ": 2.7, "effective_density_of_valence_states_at_300_K_per_cm3": 1.1e+20, "distance_to_the_next_valence_band_eV": 0.07}, "structure": {"cell": {"a": 7.274, "b": 7.278, "c": 10.983, "alpha": 103.58, "beta": 100.69, "gamma": 111.15}, "sites": [["Sr", "1a", 0.0007, 0.0016, 0.0015], ["Sr", "1a", 0.2049, 0.4662, 0.2649], ["Al", "1a", 0.5605, 0.1774, 0.6153], ["Al", "1a", 0.5871, 0.4731, 0.8855], ["Al", "1a", 0.6277, 0.7744, 0.1527], ["Al", "1a", 0.9362, 0.5206, 0.5802], ["B", "1a", 0.004, 0.864, 0.494], ["B", "1a", 0.2003, 0.5985, 0.7734], ["B", "1a", 0.2033, 0.251, 0.4364], ["B", "1a", 0.2047, 0.0905, 0.2745], ["B", "1a", 0.2051, 0.7575, 0.9335], ["B", "1a", 0.2202, 0.3606, 0.7958], ["B", "1a", 0.2214, 0.1106, 0.5482], ["B", "1a", 0.2253, 0.6162, 0.0488], ["B", "1a", 0.2329, 0.371, 0.9647], ["B", "1a", 0.2326, 0.8653, 0.2986], ["B", "1a", 0.2415, 0.8696, 0.465], ["B", "1a", 0.3505, 0.6074, 0.9261], ["B", "1a", 0.3588, 0.11, 0.4241], ["B", "1a", 0.3709, 0.2804, 0.7076], ["B", "1a", 0.373, 0.6788, 0.6789], ["B", "1a", 0.3774, 0.5194, 0.525], ["B", "1a", 0.3812, 0.0209, 0.0238], ["B", "1a", 0.3825, 0.7921, 0.2101], ["B", "1a", 0.3839, 0.1812, 0.1856], ["B", "1a", 0.4043, 0.2853, 0.0506], ["B", "1a", 0.409, 0.7864, 0.5484], ["B", "1a", 0.515, 0.5195, 0.6769], ["B", "1a", 0.5178, 0.0226, 0.1791], ["B", "1a", 0.5616, 0.1891, 0.9662], ["B", "1a", 0.5643, 0.9407, 0.719], ["B", "1a", 0.5681, 0.4436, 0.2204], ["B", "1a", 0.5715, 0.18, 0.807], ["B", "1a", 0.5725, 0.697, 0.4687], ["B", "1a", 0.5858, 0.6902, 0.3126], ["B", "1a", 0.6112, 0.7773, 0.9566], ["B", "1a", 0.6274, 0.7715, 0.7975], ["B", "1a", 0.6297, 0.0234, 0.0473], ["B", "1a", 0.634, 0.286, 0.4588], ["B", "1a", 0.6309, 0.5262, 0.5488], ["B", "1a", 0.6367, 0.2741, 0.2999], ["B", "1a", 0.6789, 0.441, 0.0904], ["B", "1a", 0.6896, 0.9474, 0.5892], ["B", "1a", 0.7935, 0.1777, 0.2169], ["B", "1a", 0.7946, 0.6863, 0.7193], ["B", "1a", 0.8219, 0.6728, 0.0613], ["B", "1a", 0.8163, 0.2829, 0.0811], ["B", "1a", 0.8185, 0.4437, 0.2433], ["B", "1a", 0.8217, 0.9487, 0.7427], ["B", "1a", 0.8276, 0.1883, 0.5559], ["B", "1a", 0.8253, 0.7878, 0.5862], ["B", "1a", 0.8412, 0.3585, 0.8388], ["B", "1a", 0.848, 0.8559, 0.345], ["B", "1a", 0.9657, 0.6011, 0.8037], ["B", "1a", 0.9645, 0.0922, 0.3029], ["B", "1a", 0.9746, 0.6011, 0.9693], ["B", "1a", 0.9752, 0.1016, 0.4708], ["B", "1a", 0.9753, 0.3525, 0.7203], ["B", "1a", 0.9804, 0.8501, 0.2223], ["B", "1a", 0.9944, 0.213, 0.8314], ["B", "1a", 0.9938, 0.3737, 0.9907], ["B", "1a", 0.9991, 0.7096, 0.3344]], "relaxed_in": "r²SCAN", "starting_structure": "a guess, made by putting other elements into another crystal's structure, and relaxing or resizing it with learned potentials"}, "ground_state": {"method": "r²SCAN", "program": "dft", "energy_above_hull_meV_per_atom": 4, "magnetic_order": "none"}, "notes_on_the_results": {"notes": ["The remaining notes are on the crystal's structure and ground state.", "At its size, the gap in r²SCAN is typically 20 to 40% too narrow, by our tests, and can be under half the real one."]}, "run_times": {"this_property": ["r²SCAN single point with band energies, 6 runs (62 atoms, 24 k-points): from 21 s (bands at 1 k-point) to 2.5 min (bands at 320 k-points) on 16 vCPUs, summing to 8.5 min.", "BoltzTraP2, band interpolation and Boltzmann transport (62 atoms, 5 bands, 601 irreducible k-points): 5 s on 4 vCPUs (AMD EPYC).", "Together these used 2.3 vCPU-hours."]}}